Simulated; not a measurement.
{"subject": "Diffusion of the Si vacancy along the Σ11 (113)[1-10] symmetric tilt boundary of CoSi2 (fluorite)", "series": ["Vacancies, alone or with a guest, diffusing along the Σ11 (113)[1-10] symmetric tilt boundary of CoSi2 (fluorite), in which the moving element changes", "Diffusion of the Si vacancy along grain boundaries of CoSi2 (fluorite), in which the boundary changes"], "method": "Plane-wave PAW r²SCAN, at a cutoff of 510 eV, with no spin–orbit coupling, zero-point energy, tunnelling or entropy. The periodic cell has 180 sites and one defect, 8.4 Å from its images. Its size is fixed, as are the atoms at its second boundary, 12.1 Å away. The perfect crystal's cell has 96 sites, and meshes that are about as dense. The perfect crystal's lowest form was also relaxed in r²SCAN in a cell of 324 sites. That changes its lowest energy by -0.12 eV in r²SCAN, and the segregation energies count from there. PBEsol and RPBE take r²SCAN's change. The perfect crystal's barriers are still the smaller cell's. A learned potential proposed the defect's forms and the hops between them, some of several atoms at once, within about 4.5 Å of the boundary. An optimiser of ours then relaxed on r²SCAN's forces the forms that might be lowest, and the forms and saddles of the lowest routes, aiming at 0.03 eV/Å, on 4 k-points and with a Gaussian smearing of 0.25 eV. Those runs had no spin. Each relaxed hop was traced from end to end, in steps that move no atom by more than about 1 Å, so a short one may have no points but its ends and its top. No frequencies were calculated. Each energy is a single point on 25 k-points, with a search for lower electronic states, extrapolated from a smearing of 0.15 eV. There the program solves a few k-points and interpolates to the rest, and the search's trials take a coarser mesh. The other methods are such single points on r²SCAN's deciding structures, on 25 k-points, scaled to their own volume of CoSi2: PBEsol (390 eV, lengths × 0.9993) and RPBE (390 eV, lengths × 1.0144). Lengths, charges and moments are r²SCAN's. A route is a chain of hops that carries the defect on without end, at least partly along the named direction, and its migration barrier is its highest point over that defect's lowest form. Either element could hop into the vacancy, making antisites near it (up to three in the search's starts), so the defect is any such group that lacks one Si atom, and it travels whole. Routes that need a second vacancy are left out. The clean boundary has the crystal's composition, and a strongly bound defect may mean that a real one doesn't. Each migration barrier counts from the lowest state in its own cell, so where the boundary binds the mover it can have a higher one than the crystal and still carry more.", "known_errors": "In random cases without a gap, a second search, twice as hard and on another potential, changed the easiest direction's value by 0.03 eV on average (2% of the mean value), and by over 0.1 eV in 4 of 32, and the other direction's by 0.02 eV on average (1% of the mean value), and by over 0.1 eV in 3 of 32. In tests, mostly of metals' grain boundaries, a new search in a cell of about twice the area changed the easiest direction's value by 0.15 eV on average (8% of the mean value), and by over 0.1 eV in 7 of 12, and the other direction's by 0.13 eV on average (6% of the mean value), and by over 0.1 eV in 3 of 11. One ordered boundary or interface at 0 K isn't a real one, which is more disordered and has many routes. ", "lab_check": "Too few measurements could be compared to pass or fail our migration barriers in conducting compounds. The mean error of r²SCAN was 1.56 eV for 3 loosely measured activation energies of guests in films of TiN (205% of their size, with all of ours too high). Such measurements disagree widely, and a film may have open gaps between its grains.", "clean_boundary": {"method": "r²SCAN", "crystal": "fluorite", "sigma": 11, "disorientation_deg": 50.48, "energy_J_m2": 1.024, "excess_volume_A": 0.06, "roomiest_hole_radius_A": 2.29, "roomiest_hole_radius_in_the_bulk_A": 2.3, "repeat_in_coincidence_cells": 2, "found_by": "A search of 2,272 trials on interatomic potentials, ranked by the learned PET-MAD, varied the grains' slide, the boundary's number of atoms and its repeat, at the crystal's composition. r²SCAN relaxed the lowest candidates, and this is the lowest of those that ended soundly, or the simplest that ties with it."}, "in_the_perfect_crystal": [{"defect": "the Si vacancy", "searched": {"PET-MAD": {"starts": 70, "forms": 35, "paths": 66}, "r²SCAN": {"forms": 8, "paths": 1, "further_tops_looked_at": 3}}, "forms": [{"form": "A", "emptiest_Si_site_before_it_was_emptied": {"neighbours_A": {"Co": [2.3, 2.3, 2.3, 2.3], "Si": [2.66, 2.66, 2.66, 2.66, 2.66, 2.66]}, "next_atom_beyond_those_A": 3.76, "Voronoi_volume_A3": 13.5}, "nearest_atom_to_that_site_now_A": 2.15, "over_the_lowest_form_eV": {"r²SCAN": 0.0}}, {"form": "B", "antisites": ["Co on Si, 2.3 Å from the empty site"], "element_of_the_empty_site": "Co", "emptiest_Co_site_before_it_was_emptied": {"neighbours_A": {"Si": [2.3, 2.3, 2.3, 2.3, 2.3, 2.3, 2.3, 2.3]}, "next_atom_beyond_those_A": 3.76, "Voronoi_volume_A3": 10.6}, "nearest_atom_to_that_site_now_A": 2.14, "over_the_lowest_form_eV": {"r²SCAN": 0.69}}, {"form": "C", "atoms_between_sites": ["Co"], "element_of_the_empty_site": "Co", "emptiest_Co_site_before_it_was_emptied": {"neighbours_A": {"Si": [2.3, 2.3, 2.3, 2.3, 2.3, 2.3, 2.3, 2.3]}, "next_atom_beyond_those_A": 3.76, "Voronoi_volume_A3": 10.6}, "nearest_atom_to_that_site_now_A": 2.27, "host_atoms_well_off_their_sites": 1, "over_the_lowest_form_eV": {"r²SCAN": 0.75}}, {"form": "D", "antisites": ["Co on Si, 4.4 Å from the empty site"], "element_of_the_empty_site": "Co", "emptiest_Co_site_before_it_was_emptied": {"neighbours_A": {"Si": [2.3, 2.3, 2.3, 2.3, 2.3, 2.3, 2.3, 2.3]}, "next_atom_beyond_those_A": 3.76, "Voronoi_volume_A3": 10.6}, "nearest_atom_to_that_site_now_A": 2.28, "over_the_lowest_form_eV": {"r²SCAN": 0.75}}, {"form": "E", "atoms_between_sites": ["Co"], "element_of_the_empty_site": "Co", "emptiest_Co_site_before_it_was_emptied": {"neighbours_A": {"Si": [2.3, 2.3, 2.3, 2.3, 2.3, 2.3, 2.3, 2.3]}, "next_atom_beyond_those_A": 3.76, "Voronoi_volume_A3": 10.6}, "nearest_atom_to_that_site_now_A": 2.23, "host_atoms_well_off_their_sites": 1, "over_the_lowest_form_eV": {"r²SCAN": 1.16}}, {"form": "F", "antisites": ["Co on Si, 4.6 Å from the empty site", "Si on Co, 2.3 Å from the empty site"], "element_of_the_empty_site": "Si", "emptiest_Si_site_before_it_was_emptied": {"neighbours_A": {"Co": [2.3, 2.3, 2.3, 2.3], "Si": [2.66, 2.66, 2.66, 2.66, 2.66, 2.66]}, "next_atom_beyond_those_A": 3.76, "Voronoi_volume_A3": 13.5}, "nearest_atom_to_that_site_now_A": 1.99, "over_the_lowest_form_eV": {"r²SCAN": 1.93}}, {"form": "G", "emptiest_Si_site_before_it_was_emptied": {"neighbours_A": {"Co": [2.3, 2.3, 2.3, 2.3], "Si": [2.66, 2.66, 2.66, 2.66, 2.66, 2.66]}, "next_atom_beyond_those_A": 3.76, "Voronoi_volume_A3": 13.5}, "nearest_atom_to_that_site_now_A": 2.07, "host_atoms_well_off_their_sites": 1, "over_the_lowest_form_eV": {"r²SCAN": 2.36}}, {"form": "H", "antisites": ["Co on Si, 3.8 Å from the empty site", "Si on Co, 4.4 Å from the empty site"], "element_of_the_empty_site": "Si", "emptiest_Si_site_before_it_was_emptied": {"neighbours_A": {"Co": [2.3, 2.3, 2.3, 2.3], "Si": [2.66, 2.66, 2.66, 2.66, 2.66, 2.66]}, "next_atom_beyond_those_A": 3.76, "Voronoi_volume_A3": 13.5}, "nearest_atom_to_that_site_now_A": 2.13, "over_the_lowest_form_eV": {"r²SCAN": 2.61}}], "main_hops": [{"hop": 1, "between_forms": ["A", "A"], "atoms_that_move_A": [["Si", 2.74]], "Si_at_the_top": {"neighbours_A": {"Co": [2.1, 2.1]}, "next_atom_beyond_those_A": 2.74, "Voronoi_volume_A3": 15.8, "Bader_charge_e": 0.88}, "top_over_its_two_ends_eV": {"r²SCAN": [1.91, 1.91]}, "top_over_the_lowest_form_eV": {"r²SCAN": 1.91}}], "lowest_route_in_any_direction": {"hops_in_a_repeat": 2, "repeat_A": 3.76, "highest_hop": 1, "migration_barrier_eV": {"r²SCAN": 1.91, "PBEsol": 1.73, "RPBE": 1.64}}}], "at_the_boundary": [{"defect": "the Si vacancy", "searched": {"PET-MAD": {"starts": 810, "forms": 272, "paths": 468}, "r²SCAN": {"forms": 13, "paths": 7, "further_tops_looked_at": 11}}, "forms": [{"form": "A", "antisites": ["Co on Si, 4.2 Å from the empty site"], "element_of_the_empty_site": "Co", "emptiest_Co_site_before_it_was_emptied": {"height_A": 1.31, "neighbours_A": {"Si": [2.29, 2.31, 2.32, 2.34, 2.35, 2.39, 2.47], "Co": [2.54, 2.62, 2.64, 2.73, 2.73]}, "next_atom_beyond_those_A": 3.49, "Voronoi_volume_A3": 10.9}, "nearest_atom_to_that_site_now_A": 2.17, "over_the_lowest_form_eV": {"r²SCAN": 0.0}}, {"form": "B", "emptiest_Si_site_before_it_was_emptied": {"height_A": 1.13, "neighbours_A": {"Co": [2.2, 2.22, 2.46, 2.47], "Si": [2.27, 2.46, 2.52, 2.63, 2.68, 2.71]}, "next_atom_beyond_those_A": 3.42, "Voronoi_volume_A3": 12.1}, "nearest_atom_to_that_site_now_A": 1.95, "over_the_lowest_form_eV": {"r²SCAN": 0.11}}, {"form": "C", "antisites": ["Co on Si, 2.5 Å from the empty site"], "element_of_the_empty_site": "Co", "emptiest_Co_site_before_it_was_emptied": {"height_A": 1.31, "neighbours_A": {"Si": [2.29, 2.31, 2.32, 2.34, 2.35, 2.39, 2.47], "Co": [2.54, 2.62, 2.64, 2.73, 2.73]}, "next_atom_beyond_those_A": 3.49, "Voronoi_volume_A3": 10.9}, "nearest_atom_to_that_site_now_A": 2.15, "over_the_lowest_form_eV": {"r²SCAN": 0.24}}, {"form": "D", "antisites": ["Co on Si, 4.4 Å from the empty site"], "element_of_the_empty_site": "Co", "emptiest_Co_site_before_it_was_emptied": {"height_A": 1.31, "neighbours_A": {"Si": [2.29, 2.31, 2.32, 2.34, 2.35, 2.39, 2.47], "Co": [2.54, 2.62, 2.64, 2.73, 2.73]}, "next_atom_beyond_those_A": 3.49, "Voronoi_volume_A3": 10.9}, "nearest_atom_to_that_site_now_A": 2.16, "over_the_lowest_form_eV": {"r²SCAN": 0.39}}, {"form": "E", "antisites": ["Co on Si, 4.3 Å from the empty site"], "element_of_the_empty_site": "Co", "emptiest_Co_site_before_it_was_emptied": {"height_A": 1.31, "neighbours_A": {"Si": [2.29, 2.31, 2.32, 2.34, 2.35, 2.39, 2.47], "Co": [2.54, 2.62, 2.64, 2.73, 2.73]}, "next_atom_beyond_those_A": 3.49, "Voronoi_volume_A3": 10.9}, "nearest_atom_to_that_site_now_A": 2.12, "over_the_lowest_form_eV": {"r²SCAN": 0.57}}, {"form": "F", "emptiest_Si_site_before_it_was_emptied": {"height_A": 1.13, "neighbours_A": {"Co": [2.21, 2.22, 2.53], "Si": [2.24, 2.51, 2.53, 2.62, 2.77, 2.78]}, "next_atom_beyond_those_A": 3.57, "Voronoi_volume_A3": 13.5}, "nearest_atom_to_that_site_now_A": 1.83, "over_the_lowest_form_eV": {"r²SCAN": 0.63}}, {"form": "G", "antisites": ["Co on Si, 2.3 Å from the empty site"], "element_of_the_empty_site": "Co", "emptiest_Co_site_before_it_was_emptied": {"height_A": 1.31, "neighbours_A": {"Si": [2.29, 2.31, 2.32, 2.34, 2.35, 2.39, 2.47], "Co": [2.54, 2.62, 2.64, 2.73, 2.73]}, "next_atom_beyond_those_A": 3.49, "Voronoi_volume_A3": 10.9}, "nearest_atom_to_that_site_now_A": 2.14, "over_the_lowest_form_eV": {"r²SCAN": 0.63}}, {"form": "H", "emptiest_Si_site_before_it_was_emptied": {"height_A": 1.59, "neighbours_A": {"Co": [2.27, 2.29, 2.33, 2.43, 2.52], "Si": [2.46, 2.53, 2.68, 2.72, 2.78]}, "next_atom_beyond_those_A": 3.09, "Voronoi_volume_A3": 12.6}, "nearest_atom_to_that_site_now_A": 2.16, "over_the_lowest_form_eV": {"r²SCAN": 0.84}}, {"form": "I", "emptiest_Si_site_before_it_was_emptied": {"height_A": 1.47, "neighbours_A": {"Co": [2.31, 2.44, 2.44, 2.49], "Si": [2.52, 2.54, 2.55, 2.62, 2.86, 2.95]}, "next_atom_beyond_those_A": 3.57, "Voronoi_volume_A3": 14.2}, "nearest_atom_to_that_site_now_A": 2.23, "over_the_lowest_form_eV": {"r²SCAN": 1.17}}, {"form": "J", "emptiest_Si_site_before_it_was_emptied": {"height_A": 2.4, "neighbours_A": {"Co": [2.23, 2.31, 2.32, 2.34, 2.55], "Si": [2.54, 2.67, 2.67, 2.68, 2.81, 2.82]}, "next_atom_beyond_those_A": 3.57, "Voronoi_volume_A3": 13.0}, "nearest_atom_to_that_site_now_A": 2.15, "over_the_lowest_form_eV": {"r²SCAN": 1.19}}, {"form": "K", "emptiest_Si_site_before_it_was_emptied": {"height_A": 0.04, "neighbours_A": {"Co": [2.28, 2.31, 2.34, 2.4], "Si": [2.57, 2.71, 2.73, 2.78, 2.81, 2.84]}, "next_atom_beyond_those_A": 3.5, "Voronoi_volume_A3": 14.8}, "nearest_atom_to_that_site_now_A": 2.35, "over_the_lowest_form_eV": {"r²SCAN": 1.22}}], "main_hops": [{"hop": 1, "between_forms": ["B", "H"], "atoms_that_move_A": [["Si", 2.06]], "Si_at_the_top": {"height_A": 1.63, "neighbours_A": {"Co": [2.2, 2.28]}, "next_atom_beyond_those_A": 2.56, "Voronoi_volume_A3": 15.1}, "top_over_its_two_ends_eV": {"r²SCAN": [1.03, 0.3]}, "top_over_the_lowest_form_eV": {"r²SCAN": 1.13}}, {"hop": 2, "between_forms": ["B", "I"], "atoms_that_move_A": [["Si", 2.09]], "Si_at_the_top": {"height_A": 1.5, "neighbours_A": {"Co": [2.2, 2.29, 2.77], "Si": [2.49, 2.55, 2.6]}, "next_atom_beyond_those_A": 2.92, "Voronoi_volume_A3": 15.5}, "top_over_its_two_ends_eV": {"r²SCAN": [1.16, 0.09]}, "top_over_the_lowest_form_eV": {"r²SCAN": 1.26}}, {"hop": 3, "between_forms": ["H", "F"], "atoms_that_move_A": [["Si", 2.18]], "Si_at_the_top": {"height_A": 1.61, "neighbours_A": {"Co": [2.16, 2.26]}, "next_atom_beyond_those_A": 2.56, "Voronoi_volume_A3": 15.2}, "top_over_its_two_ends_eV": {"r²SCAN": [0.74, 0.95]}, "top_over_the_lowest_form_eV": {"r²SCAN": 1.58}}, {"hop": 4, "between_forms": ["F", "I"], "atoms_that_move_A": [["Si", 2.3]], "Si_at_the_top": {"height_A": 1.55, "neighbours_A": {"Co": [2.17, 2.28]}, "next_atom_beyond_those_A": 2.53, "Voronoi_volume_A3": 15.6}, "top_over_its_two_ends_eV": {"r²SCAN": [1.02, 0.47]}, "top_over_the_lowest_form_eV": {"r²SCAN": 1.65}}, {"hop": 5, "between_forms": ["J", "H"], "atoms_that_move_A": [["Si", 2.47]], "Si_at_the_top": {"height_A": 1.95, "neighbours_A": {"Co": [2.17, 2.26, 2.28], "Si": [2.43]}, "next_atom_beyond_those_A": 2.68, "Voronoi_volume_A3": 15.0}, "top_over_its_two_ends_eV": {"r²SCAN": [0.73, 1.09]}, "top_over_the_lowest_form_eV": {"r²SCAN": 1.93}}, {"hop": 6, "between_forms": ["K", "F"], "atoms_that_move_A": [["Si", 2.7]], "Si_at_the_top": {"height_A": 0.7, "neighbours_A": {"Co": [2.19, 2.75], "Si": [2.32, 2.57, 2.69, 2.71]}, "next_atom_beyond_those_A": 3.05, "Voronoi_volume_A3": 17.1, "moment_muB": -0.0}, "top_over_its_two_ends_eV": {"r²SCAN": [0.9, 1.49]}, "top_over_the_lowest_form_eV": {"r²SCAN": 2.12}}, {"hop": 7, "between_forms": ["J", "K"], "atoms_that_move_A": [["Si", 2.59]], "Si_at_the_top": {"height_A": 0.87, "neighbours_A": {"Co": [2.14, 2.14, 2.28]}, "next_atom_beyond_those_A": 2.67, "Voronoi_volume_A3": 16.9, "moment_muB": -0.01}, "top_over_its_two_ends_eV": {"r²SCAN": [1.04, 1.02]}, "top_over_the_lowest_form_eV": {"r²SCAN": 2.23}}], "lowest_route_along_[1-10]": {"hops_in_a_repeat": 4, "repeat_A": {"[1-10]": 7.52, "[33-2]": 0.0}, "highest_hop": 4, "migration_barrier_eV": {"r²SCAN": 1.65, "PBEsol": 1.31, "RPBE": 1.29}}, "lowest_route_along_[33-2]": {"hops_in_a_repeat": 4, "repeat_A": {"[1-10]": 1.88, "[33-2]": 6.23}, "highest_hop": 7, "migration_barrier_eV": {"r²SCAN": 2.23, "PBEsol": 2.1, "RPBE": 1.83}}}], "result": {"in the perfect crystal": {"migration_barrier_eV": {"r²SCAN": 1.91, "PBEsol": 1.73, "RPBE": 1.64}}, "along [1-10]": {"migration_barrier_eV": {"r²SCAN": 1.65, "PBEsol": 1.31, "RPBE": 1.29}}, "along [33-2]": {"migration_barrier_eV": {"r²SCAN": 2.23, "PBEsol": 2.1, "RPBE": 1.83}}, "segregation_energy_eV_negative_if_bound": {"r²SCAN": -1.65, "PBEsol": -1.54, "RPBE": -1.29}, "easiest_top_over_the_lowest_state_in_the_perfect_crystal_eV": {"r²SCAN": 0.0, "PBEsol": -0.23, "RPBE": 0.0}, "easiest_direction_less_the_perfect_crystal_eV": {"r²SCAN": -0.27, "PBEsol": -0.42, "RPBE": -0.35}, "agreement": "The methods agree on the sign. In r²SCAN, PBEsol and RPBE the migration barrier is lower along the boundary. They span 0.15 eV, or 36% of the largest.", "with_the_segregation_energy_counted": {"about": "That difference plus the segregation energy is the change in the activation energy of the flux that this defect carries, while it's dilute and in equilibrium with the perfect crystal. A strongly bound one soon fills its sites, and then gains less. Another defect may carry more.", "easiest_direction_less_the_perfect_crystal_eV": {"r²SCAN": -1.92, "PBEsol": -1.96, "RPBE": -1.64}, "agreement": "The methods agree on the sign. In r²SCAN, PBEsol and RPBE that flux has a lower activation energy along the boundary. They span 0.32 eV, or 16% of the largest."}, "log10_rates": {"about": "The common logarithm of (kT/h) exp(−E/kT), per second, with that migration barrier as E. The prefactor is assumed, and entropies and correlation are left out, so it may be off by a few powers of ten. It's for a defect that is already there.", "at_100_C": {"easiest direction": {"r²SCAN": -9.4, "PBEsol": -4.8, "RPBE": -4.5, "spread": 4.9}, "perfect crystal": {"r²SCAN": -12.9, "PBEsol": -10.5, "RPBE": -9.3, "spread": 3.6}}, "at_400_C": {"easiest direction": {"r²SCAN": 0.8, "PBEsol": 3.3, "RPBE": 3.5, "spread": 2.7}, "perfect crystal": {"r²SCAN": -1.2, "PBEsol": 0.2, "RPBE": 0.9, "spread": 2.1}}}}, "structures": {"of": "the Si vacancy, at the boundary, relaxed in r²SCAN", "cell_A": [[9.3966, 6.233, 0.0], [-5.638, 6.233, 0.0], [0.0, 0.0, 24.167]], "boundary_at_z_A": 12.08, "symbols": "Co Co Co Co Co Co Si Si Si Si Si Si Si Si Si Si Si Si Si Si Si Si Si Si Si Si Co Co Co Co Co Co Co Co Co Co Co Co Co Co Co Co Co Co Co Co Co Co Co Co Co Co Co Co Co Co Co Co Co Co Co Co Co Co Co Co Co Co Co Co Co Co Co Co Co Co Co Co Co Co Si Si Si Si Si Si Si Si Si Si Si Si Si Si Si Si Si Si Si Si Si Si Si Si Si Si Si Si Si Si Si Si Si Si Si Si Si Si Si Si Si Si Si Si Si Si Si Si Si Si Si Si Si Si Si Si Si Si Si Si Si Si Si Si Si Si Si Si Si Si Si Si Si Si Si Si Si Si Si Si Si Si Si Si Si Si Si Si Si Si Si Si Si Si Si Si Si Si Si", "lowest_form_A": [[7.51, 2.23, 22.85], [1.81, 0.6, 24.09], [5.7, 0.65, 24.14], [9.39, 8.46, 22.85], [3.69, 6.83, 24.09], [7.58, 6.89, 24.14], [5.77, 3.02, 0.04], [1.75, 3.0, 0.04], [3.74, 4.72, 1.1], [7.53, 4.78, 1.14], [3.75, 0.21, 1.38], [7.53, 0.15, 1.49], [1.9, 6.19, 22.57], [3.75, 0.09, 22.69], [7.52, 4.69, 23.04], [3.75, 4.53, 23.04], [7.65, 9.26, 0.04], [3.63, 9.23, 0.04], [5.62, 10.95, 1.1], [9.41, 11.02, 1.14], [5.63, 6.44, 1.38], [9.41, 6.39, 1.49], [3.78, 12.42, 22.57], [5.63, 6.33, 22.69], [9.4, 10.92, 23.04], [5.63, 10.76, 23.04], [5.65, 4.11, 2.04], [1.87, 4.05, 2.06], [3.76, 1.21, 3.45], [7.52, 1.21, 3.49], [3.76, 4.63, 5.27], [7.52, 4.64, 5.28], [1.88, 1.76, 6.72], [5.63, 1.76, 6.76], [5.68, 5.19, 8.54], [1.87, 5.19, 8.52], [7.51, 2.31, 9.97], [3.75, 2.36, 9.97], [1.86, 4.05, 10.75], [7.56, 5.65, 12.03], [3.67, 5.65, 12.03], [3.74, 2.14, 14.11], [7.51, 2.22, 14.11], [5.62, 5.03, 15.51], [1.88, 5.03, 15.53], [5.64, 1.61, 17.32], [1.88, 1.6, 17.34], [7.51, 4.49, 18.8], [3.76, 4.48, 18.84], [3.76, 1.05, 20.59], [7.52, 1.07, 20.58], [1.85, 3.91, 22.08], [5.66, 3.96, 22.09], [7.52, 10.34, 2.04], [3.75, 10.28, 2.06], [5.64, 7.44, 3.46], [9.39, 7.45, 3.48], [5.64, 10.87, 5.27], [9.39, 10.87, 5.28], [3.76, 7.99, 6.75], [7.52, 8.0, 6.75], [7.46, 11.43, 8.55], [3.79, 11.41, 8.57], [9.4, 8.6, 9.97], [5.65, 8.43, 9.98], [5.65, 11.71, 12.16], [9.44, 11.89, 12.02], [1.87, 1.55, 11.06], [5.64, 8.34, 14.12], [9.43, 8.39, 14.12], [7.53, 11.24, 15.54], [3.76, 11.24, 15.56], [7.52, 7.83, 17.33], [3.76, 7.84, 17.33], [9.4, 10.72, 18.8], [5.64, 10.71, 18.84], [5.64, 7.29, 20.58], [9.4, 7.3, 20.59], [3.73, 10.14, 22.08], [7.54, 10.19, 22.09], [5.64, 1.8, 2.29], [1.88, 1.77, 2.29], [3.77, 3.5, 3.29], [7.51, 3.49, 3.3], [1.88, 5.19, 4.07], [5.64, 5.2, 4.07], [1.88, 0.65, 4.73], [5.63, 0.66, 4.74], [3.76, 2.32, 5.55], [7.52, 2.33, 5.56], [1.88, 4.07, 6.45], [5.65, 4.06, 6.46], [3.76, 5.74, 7.28], [7.55, 5.74, 7.29], [7.52, 1.19, 7.94], [3.75, 1.2, 7.96], [1.87, 2.85, 8.71], [5.63, 2.9, 8.74], [7.55, 4.62, 9.78], [3.85, 4.63, 9.7], [7.49, 0.07, 10.52], [5.65, 6.13, 10.64], [5.61, 1.68, 10.92], [3.52, 3.18, 12.09], [7.53, 3.24, 12.05], [5.63, 1.54, 13.16], [1.88, 1.38, 13.17], [5.62, 6.04, 13.43], [1.86, 6.12, 13.54], [3.75, 4.46, 14.3], [7.51, 4.5, 14.33], [5.62, 2.76, 15.34], [1.89, 2.74, 15.35], [7.52, 1.05, 16.1], [3.75, 1.03, 16.12], [7.51, 5.58, 16.78], [3.76, 5.58, 16.81], [5.63, 3.92, 17.61], [1.89, 3.91, 17.62], [7.51, 2.18, 18.5], [3.76, 2.18, 18.52], [5.64, 0.51, 19.32], [1.87, 0.5, 19.33], [1.88, 5.05, 20.03], [5.64, 5.05, 20.03], [7.51, 3.38, 20.75], [3.76, 3.35, 20.82], [1.95, 1.62, 21.76], [5.56, 1.64, 21.78], [7.51, 8.03, 2.29], [3.76, 8.0, 2.3], [5.65, 9.73, 3.28], [9.38, 9.73, 3.3], [3.76, 11.43, 4.06], [7.52, 11.43, 4.06], [3.76, 6.88, 4.75], [7.51, 6.89, 4.75], [5.64, 8.56, 5.55], [9.39, 8.56, 5.55], [3.76, 10.3, 6.48], [7.5, 10.3, 6.47], [5.62, 11.98, 7.27], [9.38, 11.97, 7.29], [9.4, 7.43, 7.97], [5.65, 7.42, 7.93], [3.78, 9.12, 8.75], [7.51, 9.13, 8.75], [9.27, 10.88, 9.73], [5.63, 10.74, 9.81], [9.54, 6.22, 10.61], [7.39, 12.46, 10.62], [3.76, 7.86, 10.91], [7.56, 7.86, 10.91], [5.68, 9.38, 12.07], [9.6, 9.41, 12.09], [7.54, 7.75, 13.17], [3.75, 7.77, 13.17], [7.56, 12.25, 13.5], [3.76, 12.26, 13.53], [5.64, 10.66, 14.34], [9.41, 10.68, 14.33], [7.52, 8.96, 15.35], [3.77, 8.98, 15.35], [9.41, 7.26, 16.12], [5.64, 7.27, 16.14], [9.4, 11.82, 16.79], [5.65, 11.8, 16.8], [7.51, 10.14, 17.63], [3.76, 10.14, 17.63], [9.4, 8.41, 18.51], [5.64, 8.41, 18.52], [7.52, 6.74, 19.33], [3.75, 6.74, 19.33], [3.75, 11.28, 20.03], [7.53, 11.28, 20.03], [9.39, 9.62, 20.76], [5.64, 9.58, 20.82], [3.83, 7.86, 21.76], [7.44, 7.88, 21.78]], "top_of_the_easiest_route_A": [[7.51, 2.23, 22.85], [1.81, 0.6, 24.09], [5.7, 0.65, 24.14], [9.39, 8.46, 22.85], [3.69, 6.83, 24.09], [7.58, 6.89, 24.14], [5.77, 3.02, 0.04], [1.75, 3.0, 0.04], [3.74, 4.72, 1.1], [7.53, 4.78, 1.14], [3.75, 0.21, 1.38], [7.53, 0.15, 1.49], [1.9, 6.19, 22.57], [3.75, 0.09, 22.69], [7.52, 4.69, 23.04], [3.75, 4.53, 23.04], [7.65, 9.26, 0.04], [3.63, 9.23, 0.04], [5.62, 10.95, 1.1], [9.41, 11.02, 1.14], [5.63, 6.44, 1.38], [9.41, 6.39, 1.49], [3.78, 12.42, 22.57], [5.63, 6.33, 22.69], [9.4, 10.92, 23.04], [5.63, 10.76, 23.04], [5.64, 4.12, 2.03], [1.87, 4.05, 2.06], [3.76, 1.22, 3.45], [7.52, 1.22, 3.48], [3.76, 4.64, 5.25], [7.52, 4.66, 5.27], [1.87, 1.75, 6.72], [5.64, 1.79, 6.74], [5.64, 5.22, 8.5], [1.9, 5.16, 8.5], [7.48, 2.27, 9.98], [3.73, 2.37, 9.96], [1.9, 4.01, 10.77], [7.57, 5.63, 12.02], [3.71, 5.59, 12.07], [3.79, 2.11, 14.05], [7.48, 2.17, 14.08], [5.63, 5.01, 15.53], [1.9, 5.0, 15.58], [5.64, 1.59, 17.32], [1.9, 1.58, 17.33], [7.51, 4.48, 18.81], [3.76, 4.46, 18.85], [3.76, 1.05, 20.59], [7.52, 1.06, 20.59], [1.85, 3.91, 22.08], [5.66, 3.96, 22.1], [7.52, 10.35, 2.04], [3.75, 10.28, 2.06], [5.65, 7.46, 3.46], [9.39, 7.45, 3.49], [5.65, 10.89, 5.29], [9.39, 10.88, 5.27], [3.76, 7.99, 6.73], [7.52, 8.05, 6.79], [7.57, 11.51, 8.55], [3.74, 11.4, 8.53], [9.46, 8.53, 10.01], [5.61, 8.52, 10.02], [3.73, 10.21, 10.76], [9.54, 11.78, 12.17], [5.47, 11.77, 12.14], [5.62, 8.35, 14.12], [9.43, 8.39, 14.14], [7.51, 11.24, 15.55], [3.74, 11.23, 15.58], [7.52, 7.83, 17.33], [3.74, 7.82, 17.32], [9.4, 10.72, 18.8], [5.64, 10.7, 18.85], [5.64, 7.28, 20.58], [9.4, 7.3, 20.59], [3.73, 10.14, 22.08], [7.54, 10.19, 22.09], [5.64, 1.8, 2.29], [1.88, 1.77, 2.29], [3.77, 3.5, 3.28], [7.51, 3.5, 3.3], [1.88, 5.2, 4.05], [5.64, 5.21, 4.06], [1.88, 0.66, 4.72], [5.63, 0.67, 4.74], [3.76, 2.34, 5.54], [7.52, 2.35, 5.55], [1.88, 4.06, 6.43], [5.64, 4.08, 6.46], [3.76, 5.74, 7.25], [7.53, 5.77, 7.26], [7.51, 1.19, 7.94], [3.76, 1.25, 7.91], [1.88, 2.86, 8.68], [5.63, 2.9, 8.76], [7.4, 4.57, 9.72], [3.86, 4.63, 9.72], [7.46, 0.04, 10.52], [5.65, 6.17, 10.61], [1.99, 1.37, 10.87], [3.65, 3.2, 12.08], [7.55, 3.24, 12.08], [5.64, 1.5, 12.97], [1.89, 1.43, 13.17], [5.64, 6.03, 13.47], [1.88, 6.09, 13.6], [3.76, 4.43, 14.34], [7.5, 4.46, 14.34], [5.62, 2.71, 15.32], [1.92, 2.72, 15.35], [7.5, 1.03, 16.09], [3.77, 1.03, 16.09], [7.5, 5.58, 16.8], [3.77, 5.56, 16.82], [5.63, 3.9, 17.61], [1.89, 3.89, 17.64], [7.51, 2.17, 18.5], [3.77, 2.17, 18.52], [5.64, 0.5, 19.32], [1.88, 0.49, 19.33], [1.88, 5.04, 20.03], [5.64, 5.04, 20.04], [7.51, 3.38, 20.76], [3.77, 3.34, 20.82], [1.95, 1.62, 21.76], [5.56, 1.64, 21.78], [7.52, 8.04, 2.29], [3.77, 8.0, 2.29], [5.65, 9.74, 3.3], [9.38, 9.73, 3.3], [3.76, 11.44, 4.06], [7.52, 11.44, 4.06], [3.77, 6.89, 4.73], [7.51, 6.91, 4.77], [5.64, 8.57, 5.56], [9.39, 8.58, 5.56], [3.76, 10.3, 6.45], [7.52, 10.35, 6.49], [5.63, 11.98, 7.31], [9.43, 12.0, 7.25], [9.39, 7.42, 7.96], [5.63, 7.46, 7.96], [3.73, 9.09, 8.7], [7.52, 9.19, 8.79], [9.33, 10.84, 9.72], [5.77, 10.92, 9.82], [9.36, 6.26, 10.52], [8.74, 13.16, 10.54], [3.72, 7.79, 10.94], [7.53, 7.94, 10.95], [5.51, 9.44, 12.12], [9.58, 9.41, 12.13], [7.53, 7.75, 13.19], [3.74, 7.69, 13.21], [7.53, 12.2, 13.44], [3.73, 12.31, 13.6], [5.63, 10.67, 14.38], [9.4, 10.68, 14.38], [7.51, 8.97, 15.35], [3.74, 8.97, 15.36], [9.4, 7.26, 16.13], [5.63, 7.26, 16.13], [9.4, 11.8, 16.79], [5.64, 11.79, 16.82], [7.51, 10.14, 17.63], [3.76, 10.12, 17.64], [9.4, 8.4, 18.5], [5.63, 8.4, 18.51], [7.52, 6.73, 19.33], [3.75, 6.73, 19.33], [3.75, 11.28, 20.03], [7.52, 11.28, 20.03], [9.39, 9.61, 20.76], [5.64, 9.57, 20.82], [3.83, 7.85, 21.76], [7.44, 7.88, 21.78]]}, "run_times": ["search for forms and paths on the learned potential PET-MAD (179 atoms): 10,211 s on 16 vCPUs (AMD EPYC).", "r²SCAN relaxations of forms, paths and saddles in the DFT code, 27 runs (95 to 179 atoms): 184 to 1,576 s each on 8 vCPUs (AMD EPYC, Intel Xeon).", "search for forms and paths on the learned potential PET-MAD, 9 runs (95 to 179 atoms): 2 to 923 s each on 8 vCPUs (AMD EPYC, Intel Xeon).", "r²SCAN single point, with a search for lower electronic states, in the DFT code, 22 runs (95 to 179 atoms): 28 to 110 s each on one H200.", "PBEsol stresses of the perfect crystal, for its lattice, in the DFT code (3 atoms): 6 s on 16 vCPUs (AMD EPYC).", "PBEsol single point, with a search for lower electronic states, in the DFT code, 3 runs (179 atoms): 22 to 26 s each on one H200.", "RPBE stresses of the perfect crystal, for its lattice, in the DFT code (3 atoms): 6 s on 16 vCPUs (AMD EPYC).", "RPBE single point, with a search for lower electronic states, in the DFT code, 4 runs (179 to 180 atoms): 23 to 30 s each on one H200.", "r²SCAN single point, with a search for lower electronic states, in the DFT code, 3 runs (180 to 324 atoms): 63 to 86 s each on one H100.", "PBEsol single point, with a search for lower electronic states, in the DFT code (180 atoms): 25 s on one H100.", "r²SCAN single point, with a search for lower electronic states, in the DFT code, 7 runs (95 to 96 atoms): 327 to 537 s each on 8 vCPUs (AMD EPYC).", "r²SCAN single point, with a search for lower electronic states, in the DFT code, in which at least one calculation stopped for want of memory, 4 runs (95 atoms): 444 to 504 s each on 8 vCPUs (AMD EPYC).", "PBEsol single point, with a search for lower electronic states, in the DFT code, 3 runs (95 to 96 atoms): 125 to 149 s each on 8 vCPUs (AMD EPYC).", "RPBE single point, with a search for lower electronic states, in the DFT code, 3 runs (95 to 96 atoms): 136 to 151 s each on 8 vCPUs (AMD EPYC).", "r²SCAN relaxation (95 atoms): 125 s on 8 vCPUs (Intel Xeon).", "r²SCAN relaxation (323 atoms): 18 s on one H100."]}